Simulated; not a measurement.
{"film": "amorphous In–Ga–Zn oxide (In:Ga:Zn = 1:1:2)", "defect": "one H in an oxygen vacancy", "series": "Single H atoms in oxygen vacancies in amorphous In–Ga–Zn oxide (In:Ga:Zn = 1:1:2), from site to site", "method": "Plane-wave PAW DFT in our DFT code, at the one k-point (¼, ¼, ¼) and at the film's own fixed lattice. r²SCAN found the structures, with the middle of a smooth cutoff at 330 eV in the searches and then at 540 eV. HSE06, DD-PBE0 and HISS are single points at those structures, at 510 eV. DD-PBE0 has 1/ε∞ = 0.28 of exact exchange, by the film's calculated ε∞, and HISS is a double range-separated hybrid. An even number of electrons was relaxed without spin, and then tested for a lower magnetic state in r²SCAN, but in the hybrids only at saddles with a narrow gap. \"HSE06, relaxed\" is no single point, but has each structure converged again in HSE06. At each charge DFT relaxed starting structures about the site, and for a full shell that stayed there a learned potential proposed more. The lowest form at the site was taken, which needn't be the lowest in the cell. Where hops were searched, it then settled, step by step, into any lower minimum that it reaches with its electrons kept, either over less than 0.2 eV or, if that minimum is no hop away, by a way no higher than its lowest hop. Values are for the settled form unless they say otherwise. Only forms with the H on metal were searched, and a hydroxyl beside trapped electrons may lie lower. Further electrons count as the defect's if a metal within 4.2 Å of the H has a good share of them, so their trap may be a new bond beside it. Some starts at −1 moved metals or an O by 1 to 3 Å to make room for one, and how fast such a form arises is unknown. The learned potential followed up only the first round of those starts, and only where that gave a new or lower form. A hop moves an O or H by over 1.5 Å to another site, or changes what an H is bonded to. It keeps any trapped electrons at every minimum and saddle on its way, and in r²SCAN has a barrier back of at least 0.15 eV. Its barrier is r²SCAN's highest saddle over the start, with no zero-point energy or correction for images. Where it has several, those within 0.1 eV of that one were tested too, and some lower ones, as where its prefactor is large. Its rate adds the waiting time over any of them that lengthens the wait by a quarter or more in some method. An untested one may still be the slowest. A rate is along that one way, and counts no time in any minimum but the start. A hop's end may fall further. A single hop may be undone, so these aren't the activation energies of diffusion. Climbing-image nudged elastic bands (NEBs) ran towards the likeliest neighbouring minima. A saddle was sought at each hump, and any that converged was relaxed down both sides, until saddles, or NEBs with no hump, joined the two ends, or a few rounds had run. The lowest hops found are given, with each sort of end in turn. Rates are from harmonic transition-state theory with quantum modes and no thermal expansion, times Skodje and Truhlar's tunnelling factor for a parabolic barrier. A prefactor is one saddle's rate divided by exp(−barrier/kT), so it includes the zero-point energy, which the barrier leaves out. Every method's rate has r²SCAN's prefactor, in which any other mode within 15 cm⁻¹ of zero counts as 15. The modes are the whole cell's, at the lower cutoff. Structures and charges are r²SCAN's. In, Ga and Zn count as bonded to O within 2.65, 2.35 and 2.5 Å, and to H within 2.45, 2.2 and 2.25. A bond to O is broken or made if it passes that by 0.15 Å on both sides. Coordinates are in Å from the O, the vacant site, the H or the middle of two H.", "film's_making": "The film is modelled by 8 cubic, periodic and stoichiometric cells of 162 atoms, with no surface and no hydrogen of their own. A learned potential cooled each from a melt, at 30 K/ps from 1,900 to 700 K, at no pressure. Most compositions were cooled more slowly, but those like this one then tend to crystallise. r²SCAN relaxed the cells to zero pressure, though a cube keeps a shear stress of about 1 GPa, and aged them: it put a vacancy (neutral, and +2) or a proton at each O, or a hydride beside each metal atom, relaxed, undid that and relaxed again, and kept any form that was over 0.04 eV lower with no O–O or metal–metal bond. A wider search can still find lower ones. A sputtered or ALD film isn't made so, and its structure may differ.", "known_errors": "At 34 sites r²SCAN's search was repeated with twice the effort and another seed. Of their 50 lowest barriers, 37 stayed within 0.05 eV. The rest moved by a median of 24%, and three several-fold, mostly as the defect began in another form. At the full cutoff and with opposite finite differences, 12 hops' r²SCAN prefactors moved by 0.08 of a decade (root mean square; 20%), but the harmonic approximation itself wasn't tested. Converged again in cells eight times as large, in r²SCAN at the lower cutoff, 61 barriers moved by 0.10 eV (root mean square; 12% of their mean), and most where the defect rearranges the film widely. Nine more had saddles whose filled level lay over r²SCAN's conduction edge or within 0.3 eV of it, and at least four of those ionised. Even with their electrons kept at the defect, the nine fell by 25% on average (17% in HSE06 at those structures), and two by over 75%. At the same structures, 31 r²SCAN barriers differed in VASP by 0.05 eV (root mean square; 6%). Against the RPA at the same structures, 36 barriers of defects with H were on average 12% lower in r²SCAN, and 7 to 8% in HSE06 and DD-PBE0, while HISS's scattered by 12%. For 24 of bare vacancies, the root mean square difference was 5% in HSE06 and DD-PBE0, 10% in r²SCAN and 14% in HISS.", "lab_check": "We found no measured barrier or rate that is known to be this defect's, so these values are unchecked. Models of films' anneals and transistors' drift that were built on like calculations have missed their tests against measurements.", "cell": {"atoms": "In18 Ga18 Zn36 O90", "side_Å": 12.79, "film's_density_g/cm³": 5.67}, "site": "cell 2, site 153 (InGaZn2), an O that was chosen at random, apart from its cell's others", "charges": [{"charge": "+1", "start": {"vacant_O_site_in_the_perfect_film": {"its_metals_(and_how_many_O_each_has)": "Ga at 1.89 Å (4 O), Zn at 2.03 Å (4 O), Zn at 2.05 Å (5 O), In at 2.15 Å (5 O)", "Bader_charge_e": -1.31, "electron's_potential_energy_over_the_mean_at_O_eV": -0.27}, "hydrogen_is": "H on metal", "hydrogen": [{"nearest_O_Å": 2.671, "its_metals": "Ga at 1.66 Å (3 O), Zn at 1.94 Å (3 O), In at 2.23 Å (5 O)", "Bader_charge_e": -0.5}]}, "search": "48 relaxations at neighbouring places, 59 NEBs and 68 saddles", "hops": [{"hop": "from H on metal to a hydroxyl", "saddles_on_the_way": 3, "H_moves_Å": [2.48], "film's_change": {"furthest_move": "Zn by 0.89 Å", "move_over_0.5_Å": "3 Zn, 2 O and 2 In", "bonds_broken": "2 In–O, 1 Ga–O and 2 Zn–O", "bonds_made": "1 In–O, 1 Ga–O and 5 Zn–O"}, "saddle": {"its_unstable_mode_moves_most": "H", "hydrogen": [{"nearest_O_Å": 1.541, "its_metals": "Ga at 1.95 Å (3 O), In at 2.05 Å (4 O)", "Bader_charge_e": -0.13}], "atoms_within_3.5_Å_of_the_moving_H_xyz": "H 0.00 0.00 0.00; O -0.85 -0.17 1.28; Ga 1.79 0.66 -0.41; In -1.05 0.12 -1.76; O 2.09 -0.09 1.28; In 0.42 -1.64 2.14; Zn -0.15 1.25 2.60; O 0.34 -2.89 0.46; O -1.22 2.22 -1.57; O -2.97 0.20 -0.52; Zn -2.25 2.03 0.21; O -0.63 2.73 1.19; O 1.86 2.41 -0.91; Zn 0.20 3.32 -0.48; In -2.97 -0.82 1.36; O -1.77 -1.73 -2.32; Zn 1.37 -2.92 -1.29", "imaginary_wavenumber_cm⁻¹": 1220}, "end": {"hydrogen_is": "a hydroxyl", "hydrogen": [{"nearest_O_Å": 0.97, "next_O_Å": 2.57, "between_those_O_Å": 2.81, "nearest_O's_metals": "In at 2.15 Å (6 O), Zn at 2.23 Å (5 O), In at 2.27 Å (5 O)", "Bader_charge_e": 0.51}], "trapped_electrons": {"of_the_highest_filled_level": "Ga with 3 O has 14% (and gains 0.56 e), In with 4 O has 14% (and gains 0.59 e)", "closest_of_those_metals": "Ga–In at 2.94 Å, against 3.54 in the perfect film"}}, "end_over_the_start_eV": {"r²SCAN": 0.03, "HSE06": -0.07, "DD-PBE0": -0.05, "HISS": 0.09, "HSE06, relaxed": -0.08}, "barrier_eV": {"r²SCAN": 1.39, "HSE06": 1.44, "DD-PBE0": 1.49, "HISS": 1.7, "HSE06, relaxed": 1.41}, "barrier's_range_across_methods": {"eV": 0.31, "percent_of_their_mean": 21}, "zero-point_change_eV": -0.08, "rates": {"100 °C": {"prefactor_THz": 210.0, "log10_of_the_rate_per_second": {"r²SCAN": -4.5, "HSE06": -5.2, "DD-PBE0": -5.8, "HISS": -8.7, "HSE06, relaxed": -4.7}, "range_in_decades": 4.2, "H's_rate_over_D's": 3.6}, "250 °C": {"prefactor_THz": 72.0, "log10_of_the_rate_per_second": {"r²SCAN": 0.5, "HSE06": -0.1, "DD-PBE0": -0.5, "HISS": -2.6, "HSE06, relaxed": 0.3}, "range_in_decades": 3.0, "H's_rate_over_D's": 2.1}, "400 °C": {"prefactor_THz": 48.0, "log10_of_the_rate_per_second": {"r²SCAN": 3.3, "HSE06": 2.9, "DD-PBE0": 2.5, "HISS": 0.9, "HSE06, relaxed": 3.1}, "range_in_decades": 2.3, "H's_rate_over_D's": 1.8}}}, {"hop": "from H on metal to a hydroxyl", "saddles_on_the_way": 2, "H_moves_Å": [2.56], "film's_change": {"furthest_move": "Zn by 0.94 Å", "move_over_0.5_Å": "2 Zn, 1 O and 1 In", "bonds_broken": "1 Ga–O and 2 Zn–O", "bonds_made": "1 Ga–O and 3 Zn–O"}, "saddle": {"its_unstable_mode_moves_most": "H", "hydrogen": [{"nearest_O_Å": 1.436, "next_O_Å": 2.44, "between_those_O_Å": 3.15, "nearest_O's_metals": "Zn at 2.07 Å (4 O), Zn at 2.09 Å (5 O), In at 2.20 Å (5 O), Zn at 2.29 Å (4 O)", "its_metals": "Ga at 1.79 Å (3 O), In at 2.18 Å (5 O)", "Bader_charge_e": -0.02}], "atoms_within_3.5_Å_of_the_moving_H_xyz": "H 0.00 0.00 0.00; O -1.17 0.84 -0.03; Ga 1.66 -0.31 0.61; In -1.74 -1.27 -0.33; Zn 0.99 -1.32 -1.72; O 1.89 1.52 0.32; Zn 0.26 2.31 0.98; O -0.84 -0.75 -2.27; Zn -1.96 0.61 1.87; Zn -1.28 1.39 -2.04; O -1.51 -1.35 1.93; O 1.64 -0.97 2.40; O -0.54 1.73 2.65; O 1.94 0.17 -2.65; Zn 2.17 1.96 -1.56; O 3.20 -1.08 -0.07", "imaginary_wavenumber_cm⁻¹": 1271}, "end": {"hydrogen_is": "a hydroxyl", "hydrogen": [{"nearest_O_Å": 0.982, "next_O_Å": 1.92, "between_those_O_Å": 2.89, "nearest_O's_metals": "Zn at 2.10 Å (5 O), Zn at 2.16 Å (5 O), In at 2.24 Å (4 O)", "Bader_charge_e": 0.57}], "trapped_electrons": {"of_the_highest_filled_level": "Ga with 3 O has 14% (and gains 0.54 e), In with 4 O has 11% (and gains 0.43 e), Zn with 3 O has 9% (and gains 0.25 e)", "closest_of_those_metals": "Ga–Zn at 2.59 Å, against 2.93 in the perfect film"}}, "end_over_the_start_eV": {"r²SCAN": 0.16, "HSE06": 0.05, "DD-PBE0": 0.06, "HISS": 0.17, "HSE06, relaxed": 0.04}, "barrier_eV": {"r²SCAN": 1.54, "HSE06": 1.58, "DD-PBE0": 1.62, "HISS": 1.76, "HSE06, relaxed": 1.58}, "barrier's_range_across_methods": {"eV": 0.22, "percent_of_their_mean": 14}, "zero-point_change_eV": -0.04, "rates": {"100 °C": {"prefactor_THz": 120.0, "log10_of_the_rate_per_second": {"r²SCAN": -6.7, "HSE06": -7.3, "DD-PBE0": -7.8, "HISS": -9.7, "HSE06, relaxed": -7.3}, "range_in_decades": 3.0, "H's_rate_over_D's": 3.7}, "250 °C": {"prefactor_THz": 45.0, "log10_of_the_rate_per_second": {"r²SCAN": -1.2, "HSE06": -1.6, "DD-PBE0": -1.9, "HISS": -3.3, "HSE06, relaxed": -1.6}, "range_in_decades": 2.1, "H's_rate_over_D's": 2.1}, "400 °C": {"prefactor_THz": 32.0, "log10_of_the_rate_per_second": {"r²SCAN": 2.0, "HSE06": 1.7, "DD-PBE0": 1.4, "HISS": 0.3, "HSE06, relaxed": 1.7}, "range_in_decades": 1.7, "H's_rate_over_D's": 1.8}}}, {"hop": "H moves among the metals", "saddles_on_the_way": 1, "H_moves_Å": [3.81], "film's_change": {"furthest_move": "O by 0.71 Å", "move_over_0.5_Å": "1 O and 1 Ga"}, "saddle": {"its_unstable_mode_moves_most": "H", "hydrogen": [{"nearest_O_Å": 2.193, "its_metals": "Ga at 1.60 Å (3 O), Zn at 1.99 Å (4 O)", "Bader_charge_e": -0.39}], "atoms_within_3.5_Å_of_the_moving_H_xyz": "H 0.00 0.00 0.00; Ga 1.00 -0.46 -1.16; Zn -0.84 0.22 1.79; O -1.58 1.48 0.36; O 1.23 -1.98 0.21; O 0.82 1.11 -2.08; Zn -0.87 1.88 -1.48; O 1.11 0.45 2.48; Ga 1.98 -1.06 1.62; O -2.25 -1.73 -0.38; Zn -2.90 0.24 -0.43; O -0.60 -1.68 2.43; In -0.75 -2.94 0.78; O -2.27 0.54 -2.36; O 2.05 -1.47 -2.29; O 2.39 2.44 0.70", "imaginary_wavenumber_cm⁻¹": 185}, "end": {"hydrogen_is": "H on metal", "hydrogen": [{"nearest_O_Å": 2.209, "its_metals": "Ga at 1.55 Å (3 O), Ga at 2.14 Å (4 O)", "Bader_charge_e": -0.43}]}, "end_over_the_start_eV": {"r²SCAN": 1.27, "HSE06": 1.3, "DD-PBE0": 1.32, "HISS": 1.39, "HSE06, relaxed": 1.29}, "barrier_eV": {"r²SCAN": 1.94, "HSE06": 2.06, "DD-PBE0": 2.11, "HISS": 2.3, "HSE06, relaxed": 2.06}, "barrier's_range_across_methods": {"eV": 0.36, "percent_of_their_mean": 17}, "zero-point_change_eV": -0.06, "rates": {"100 °C": {"prefactor_THz": 160.0, "log10_of_the_rate_per_second": {"r²SCAN": -12.0, "HSE06": -13.7, "DD-PBE0": -14.2, "HISS": -16.8, "HSE06, relaxed": -13.6}, "range_in_decades": 4.8, "H's_rate_over_D's": 1.2}, "250 °C": {"prefactor_THz": 140.0, "log10_of_the_rate_per_second": {"r²SCAN": -4.6, "HSE06": -5.7, "DD-PBE0": -6.1, "HISS": -8.0, "HSE06, relaxed": -5.7}, "range_in_decades": 3.4, "H's_rate_over_D's": 1.1}, "400 °C": {"prefactor_THz": 130.0, "log10_of_the_rate_per_second": {"r²SCAN": -0.4, "HSE06": -1.3, "DD-PBE0": -1.6, "HISS": -3.1, "HSE06, relaxed": -1.3}, "range_in_decades": 2.7, "H's_rate_over_D's": 1.1}}}], "notes": ["The search ended while the defect was still finding lower forms, so few of this one's hops were tried."]}], "note_on_the_runs": "A run of rough relaxations has up to four, with the time of all and the steps of the longest.", "run_times": ["rough r²SCAN relaxations of a search, in our DFT code, 9 runs (162 atoms): 244 to 653 s each on 8 vCPUs (AMD EPYC, Intel Xeon).", "rough r²SCAN bands, with their saddles and descents, in our DFT code, 59 runs (162 atoms): 92 to 2,743 s each on 8 vCPUs (AMD EPYC, AMD EPYC 9755, Intel Xeon).", "rough r²SCAN relaxations of a search, in our DFT code, 9 runs (162 atoms): 399 to 1,491 s each on 4 vCPUs (AMD EPYC, AMD EPYC 9755, Intel Xeon).", "r²SCAN saddle search and single point, in our DFT code, 3 runs (162 atoms): 202 to 285 s each on 8 vCPUs (AMD EPYC, AMD EPYC 9755).", "single points in HSE06, DD-PBE0, HISS, with the search for lower states, in our DFT code, 2 runs (162 atoms): 42 to 57 s each on one H200.", "HSE06 saddle search and single point, in our DFT code (162 atoms): 61 s on one H200.", "r²SCAN relaxation and single point, in our DFT code, 3 runs (162 atoms): 174 to 285 s each on 8 vCPUs (AMD EPYC, AMD EPYC 9755).", "HSE06 relaxation and single point, in our DFT code (162 atoms): 29 s on one H200.", "the whole cell's rough r²SCAN force constants, by finite differences, in our DFT code, 3 runs (162 atoms): 170 to 201 s each on one H100.", "the whole cell's rough r²SCAN force constants, by finite differences, in our DFT code (162 atoms): 151 s on one H200.", "single points in HSE06, DD-PBE0, HISS, with the search for lower states, in our DFT code, 4 runs (162 atoms): 37 to 61 s each on one H100.", "HSE06 saddle search and single point, in our DFT code, 2 runs (162 atoms): 30 s each on one H100.", "HSE06 relaxation and single point, in our DFT code, 2 runs (162 atoms): 23 to 25 s each on one H100."]}